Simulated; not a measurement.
{"series": "Guests at the Σ5 (310)[001] symmetric tilt boundary of Ni (fcc)", "what_changes": "the guest", "about": "These values are gathered from the members' own records, and the series may have further members that aren't given here. A pair of members is compared in the methods that have both. The methods disagree on it if two put it in opposite orders, each by more than any stated margin, and it's otherwise too close to tell if one is within that margin. Signs are counted likewise. A percentage is null where the mean size is within the margin. Agreement between methods doesn't show that they're right.", "quantities": [{"quantity": "segregation energy, in eV: the guest's lowest form at the boundary less its lowest in the bulk, so negative where it's bound", "methods_and_checks": ["In our tests on 14 cases in metals, twice the area moved the lowest segregation energy by 0.04 eV on average (6% of the mean size, and at most 0.20 eV), and the change in the work of separation by 0.05 eV on average (5% of the mean size, and at most 0.39 eV). Harder searches on other potentials found a form over 0.05 eV lower, in the bulk or at the boundary, in none of 40 random cases, and on the faces in 1 of 40. This sort missed its lab check, of segregation energies in metals. Differences between guests' enthalpies in one metal were off by 0.43 eV, or 139% of their measured size. The median of three of our higher-energy boundaries stood for a polycrystal. Ours is the lowest site's energy at 0 K, while a measurement is made hot, and averages over many sites."], "members": [{"member": "H"}, {"member": "Li"}, {"member": "B"}, {"member": "S"}, {"member": "Cr"}, {"member": "Co"}, {"member": "Cu"}, {"member": "Se"}, {"member": "In"}, {"member": "Sn"}, {"member": "Sb"}, {"member": "Te"}, {"member": "W"}, {"member": "Tl"}, {"member": "Pb"}, {"member": "Bi"}]}, {"quantity": "change in the ideal work of separation, in eV for each guest, when the boundary is parted into two free faces, with the guest in its lowest form on or just under either face", "methods_and_checks": ["In our tests on 14 cases in metals, twice the area moved the lowest segregation energy by 0.04 eV on average (6% of the mean size, and at most 0.20 eV), and the change in the work of separation by 0.05 eV on average (5% of the mean size, and at most 0.39 eV). Harder searches on other potentials found a form over 0.05 eV lower, in the bulk or at the boundary, in none of 40 random cases, and on the faces in 1 of 40. This sort passed its lab check, of the sign of a guest's effect on cohesion in metals. Most of those measurements are loose, and the size of the change is unchecked."], "members": [{"member": "H"}, {"member": "Li"}, {"member": "B"}, {"member": "S"}, {"member": "Cr"}, {"member": "Co"}, {"member": "Cu"}, {"member": "Se"}, {"member": "In"}, {"member": "Sn"}, {"member": "Sb"}, {"member": "Te"}, {"member": "Tl"}, {"member": "Pb"}, {"member": "Bi"}]}]}